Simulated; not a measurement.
{"property": "ideal shear strength", "host": "TiAl", "host_structure": "L1₀", "load": "shear on (1 1 1) along [-1 -1 2]", "series": ["Ideal strengths of L1₀ TiAl", "The ideal strength of L1₀ crystals in shear on (1 1 1) along [-1 -1 2]"], "definition": "The crystal's (1 1 1) planes, whose normal is z, are sheared evenly towards [-1 -1 2], which is x, with its atoms and the other five stresses relaxed. The ideal strength is the first peak of the true stress against the engineering strain, along a path that keeps the cell's periodicity and the symmetry that the load leaves. It is an upper bound for a crystal with no defects, and real ones usually fail far below it.", "method": "r²SCAN, PBEsol and RPBE each relaxed the crystal and followed its own path, in VASP 6.6.1 (a patched build), in a cell of 2 atoms with 4,500 k-points and Methfessel–Paxton smearing of 0.2 eV. All values are from plane waves to 600 eV and the PAW datasets Ti_sv_GW and Al. Stresses were corrected for the basis's Pulay stress. An optimiser of ours relaxed whatever the load's symmetry leaves free, until what was left should change the stress by about 1% or 0.02 GPa, though a point, even the peak, can be some 6% high where the crystal is about to give way. The highest point was then nudged, within that symmetry, and relaxed again more tightly. A fall of under 2% or 0.12 GPa isn't counted as a peak. The peak is the highest calculated point, so its strain can be off by half a step, and its stress can be about 2% low. The runs had no spin, and at the highest stress a start from parallel moments found no lower state. r²SCAN's path was tested near its highest stress, and further back if it was unstable there. The test took the phonons by finite displacements (Phonopy), at the 16 wavevectors of a supercell of 32 atoms with 128 k-points, and long waves in every direction from the elastic constants under that stress. It misses instabilities at other wavevectors, and may miss any that has healed by that strain. Wavevectors are in the conventional cell's reciprocal vectors. There is no spin–orbit coupling, zero-point motion or temperature.", "known_errors": "On the cases calculated so far, the main method missed its check against published measurements, most of them taken from abstracts or at second hand: a crystal's lowest limit in shear differed from the stress at an indenter's first pop-in by 38% (1.9 GPa) at the median of 22 crystals, and was the higher in 12, and the order was right in 83% of the pairs whose measurements differ by over 30%. In a sample of cases, a finer k-mesh with less smearing moved most peaks by under 1%, but several metals' by up to 7%. Where a curve pauses, the mesh can also decide whether that pause counts as the first peak, and so change the value severalfold. Single points in a second code, our DFT code, on the same structures gave most peak stresses within 2%, and all over 1 GPa within 6%. A metal's first slope is less certain than its peak. ", "peak_stress_GPa": {"r2SCAN": 18.9, "PBEsol": 17.5, "RPBE": 16.0}, "agreement": "The methods span 2.9 GPa, or 17% of their mean size.", "strain_at_the_peak_percent": {"r2SCAN": 32.8, "PBEsol": 31.5, "RPBE": 31.5}, "how_the_path_ends": {"r2SCAN, PBEsol and RPBE": "The stress passes through a smooth peak."}, "earlier_instability": "In r²SCAN the path becomes unstable at about 5.6% strain and 3.58 GPa, which is 19% of its highest stress, by a soft phonon at q = (1, 0, 0.5). Beyond that the crystal would leave this path. It may fail there, or turn into a less symmetric form that carries more, which wasn't followed. If held to the path, it is stable again at a strain of 21.0%.", "peak_stress_over_modulus_under_this_load_r2SCAN": 0.323, "unstrained_crystal": {"space_group": "P4/mmm (123)", "conventional_cell_to_which_the_indices_refer": {"r2SCAN": {"a_ang": 3.975, "c_ang": 4.062}, "PBEsol": {"a_ang": 3.955, "c_ang": 4.04}, "RPBE": {"a_ang": 4.024, "c_ang": 4.104}}, "modulus_under_this_load_from_the_elastic_constants_r2SCAN_GPa": 58, "the_same_from_a_parabola_through_the_path's_first_three_points_r2SCAN_GPa": 59, "structure_r2SCAN": {"cell_ang": [[0.0, 2.811, 0.0], [-1.6, 0.0, 2.311], [3.34, 0.0, 2.311]], "atoms_ang": ["Ti 0.000 0.000 0.000", "Al 0.870 1.405 2.311"]}}, "path_r2SCAN": {"columns": ["strain_percent", "stress_GPa", "energy_meV_per_atom", "volume_change_percent", "strain_along_z_percent", "the_Ti–Al_bond_that_stretches_most_ang"], "rows": ["0.0 | 0.0 | 0.0 | 0.0 | 0.0 | 2.842", "1.4 | 0.84 | 0.6 | 0.0 | -0.1 | 2.85", "3.5 | 2.15 | 3.7 | 0.0 | -0.1 | 2.864", "7.0 | 4.47 | 15.2 | 0.1 | -0.2 | 2.89", "10.5 | 6.84 | 35.0 | 0.2 | -0.1 | 2.92", "14.0 | 9.07 | 62.6 | 0.3 | 0.0 | 2.953", "17.5 | 11.3 | 97.9 | 0.5 | 0.3 | 2.991", "21.0 | 13.7 | 141.4 | 0.9 | 0.7 | 3.034", "24.5 | 15.9 | 193.8 | 1.4 | 1.4 | 3.083", "28.0 | 17.8 | 254.3 | 2.1 | 2.3 | 3.136", "31.5 | 18.8 | 320.8 | 2.9 | 3.6 | 3.196", "32.8 | 18.9 | 347.2 | 3.2 | 4.2 | 3.222", "35.0 | 18.7 | 390.3 | 3.8 | 5.2 | 3.263", "38.5 | 16.8 | 458.4 | 4.9 | 7.4 | 3.338"]}, "tests_of_stability_r2SCAN": {"columns": ["strain_percent", "lowest_phonon", "stiffness_of_the_softest_long_wave_GPa"], "rows": ["3.5 | 2.37 THz at q = (1, 0, 0.5) | 35.4", "7.0 | 1.88i THz at q = (1, 0, 0.5) | 19.9", "14.0 | 1.83i THz at q = (1, 0, 0.5) | 7.4", "21.0 | 2.11 THz at q = (1, 0, 0.5) | 2.0", "24.5 | 2.16 THz at q = (0.5, -0.5, 0) | -2.3", "28.0 | 0.66i THz at q = (0.5, -0.5, 0) | -8.1", "31.5 | 2.38i THz at q = (0.5, -0.5, 0) | -13.6"]}, "path_PBEsol_strain_percent_and_stress_GPa": "0.0 0.0; 1.4 0.73; 3.5 1.89; 7.0 3.96; 10.5 6.1; 14.0 8.23; 17.5 10.5; 21.0 12.9; 24.5 15.1; 28.0 16.7; 31.5 17.5; 35.0 17.2; 38.5 15.3", "path_RPBE_strain_percent_and_stress_GPa": "0.0 0.0; 1.4 0.73; 3.5 1.88; 7.0 3.9; 10.5 5.95; 14.0 7.92; 17.5 9.94; 21.0 12.0; 24.5 13.9; 28.0 15.4; 31.5 16.0; 35.0 15.6", "at_the_highest_stress_r2SCAN": {"space_group": "P2/m (10)", "stresses_xx_yy_zz_yz_xz_xy_GPa_tension_positive": [0.0, 0.0, -0.01, 0.0, 18.9, 0.0], "bonds_in_the_cell_with_their_lengths_unstrained_and_here_ang": ["4 Ti–Al: 2.84 to 3.22", "4 Ti–Al: 2.84 to 2.86", "1 Ti–Ti: 2.81 to 2.74", "1 Al–Al: 2.81 to 2.74", "1 Ti–Ti: 2.81 to 2.56", "1 Al–Al: 2.81 to 2.56"], "structure": {"cell_ang": [[0.0, 2.745, 0.0], [-0.864, 0.0, 2.409], [4.147, 0.0, 2.409]], "atoms_ang": ["Ti 0.000 0.000 0.000", "Al 1.642 1.372 2.409"]}}, "run_times": ["r²SCAN relaxation of the crystal, in VASP (2 atoms): 382 s on 16 vCPUs (AMD EPYC).", "r²SCAN relaxations along the path, in VASP, 2 runs (2 atoms): 678 to 1,277 s each on 16 vCPUs (AMD EPYC, Intel Xeon).", "r²SCAN single point at the peak, and a trial of moments, in VASP (2 atoms): 919 s on 16 vCPUs (AMD EPYC).", "r²SCAN phonons and stiffness of the unstrained crystal, in VASP (32 atoms): 2,165 s on 32 vCPUs (AMD EPYC).", "r²SCAN phonons and stiffness of the strained crystal, in VASP, 7 runs (32 atoms): 4,690 to 7,052 s each on 32 vCPUs (AMD EPYC, Intel Xeon).", "PBEsol relaxation of the crystal, in VASP (2 atoms): 45 s on 16 vCPUs (AMD EPYC).", "PBEsol relaxations along the path, in VASP (2 atoms): 942 s on 16 vCPUs (AMD EPYC).", "RPBE relaxation of the crystal, in VASP (2 atoms): 51 s on 16 vCPUs (AMD EPYC).", "RPBE relaxations along the path, in VASP (2 atoms): 611 s on 16 vCPUs (AMD EPYC)."]}